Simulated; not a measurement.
{"series": "180° walls in monolayers of SnS's type, with Sn and S above, Sn and X below", "what_changes": "the element X", "about": "These values are gathered from the members' own records, and the series may have further members that aren't given here. A pair of members is compared in the methods that have both. The methods disagree on it if two put it in opposite orders, each by more than any stated margin, and it's otherwise too close to tell if one is within that margin. Signs are counted likewise. A percentage is null where the mean size is within the margin. Agreement between methods doesn't show that they're right.", "quantities": [{"quantity": "the lower wall's energy in the wider stripes, in meV/Å", "methods_and_checks": ["Plane-wave PAW DFT in VASP, for free-standing layers with static nuclei, each in its method's own structure. Each layer's type of structure is assumed, and it may never have been made in that form. These walls weren't checked against measurements."], "members": [{"member": "SnS", "note": "Its own record lists a doubt.", "r²SCAN+rVV10": 57.92}, {"member": "Sn₂SSe (Sn and S above, Sn and Se below)", "note": "Its own record lists a doubt.", "r²SCAN+rVV10": 55.86, "PBEsol": 10.38, "LDA": 9.16}, {"member": "Sn₂STe (Sn and S above, Sn and Te below)", "r²SCAN+rVV10": 53.8, "PBEsol": 27.87, "LDA": 27.87}], "agreement": {"margin": 0.1, "all methods": {"on_each_member's_sign": {"agree": 2, "disagree": 0}, "on_each_pair's_order": {"agree": 0, "disagree": 1}}, "PBEsol against r²SCAN+rVV10": {"on_each_member's_sign": {"agree": 2, "disagree": 0}, "on_each_pair's_order": {"agree": 0, "disagree": 1}, "mean_difference": -35.7, "mean_absolute_difference_as_percent_of_the_mean_size": 65.1, "mean_absolute_difference_in_changes_between_members_as_percent_of_their_mean_size": 949.0}, "LDA against r²SCAN+rVV10": {"on_each_member's_sign": {"agree": 2, "disagree": 0}, "on_each_pair's_order": {"agree": 0, "disagree": 1}, "mean_difference": -36.3, "mean_absolute_difference_as_percent_of_the_mean_size": 66.2, "mean_absolute_difference_in_changes_between_members_as_percent_of_their_mean_size": 1008.3}}}]}